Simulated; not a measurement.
{"formula": "HfAgGe", "space_group": "I4/mmm", "property": "Bader charges", "method": {"name": "r²SCAN, with Bader's analysis of the density", "program": "our DFT code", "known_error": "In our tests on over 100 crystals, our DFT code's and VASP's mean charges of an element differed by 0.01 e in the median, and by about 0.3 e at most, in perchlorates, where our DFT code's match a calculation with all the electrons."}, "notes": ["A Bader charge is not an oxidation state: in a salt it's usually smaller, and in an alloy it also counts how the atoms share the space.", "Our own script averages the atoms' charges, and gives any maximum of the density on a bond between two like atoms of a non-metal or metalloid to those atoms.", "Electrons between the atoms, as in an electride, count as an atom's unless the density has a maximum there.", "The values leave out spin–orbit coupling."], "structure": {"cell": {"a": 3.869, "c": 14.478}, "sites": [["Hf", "4e", 0, 0, 0.1735], ["Ag", "4c", 0, 0.5, 0], ["Ge", "4e", 0, 0, 0.3595]], "relaxed_in": "r²SCAN", "starting_structure": "a guess, made by putting other elements into another crystal's structure, and relaxing or resizing it with learned potentials"}, "values": {"mean_charges_e": {"Hf": 1.54, "Ag": -0.25, "Ge": -1.28}, "mean_basin_volumes_Å3": {"Hf": 15.2, "Ag": 17.2, "Ge": 21.7}}, "ground_state": {"method": "r²SCAN", "program": "our DFT code", "energy_above_hull_meV_per_atom": 64, "magnetic_order": "none"}, "run_times": {"this_property": ["Our DFT code, r²SCAN single point with Bader charges (6 atoms, 800 k-points): 37 s on 4 vCPUs (Intel Xeon)."]}}